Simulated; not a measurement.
{"formula": "SrGa2P2", "space_group": "P6_3/mmc", "property": "lattice thermal conductivity", "of": {"temperature_K": 300}, "method": {"name": "the phonons' Boltzmann equation with three-phonon, four-phonon and isotope scattering, and wave-like tunnelling between branches, on forces from r²SCAN", "program": "The DFT code, phono3py 4.13 and FourPhonon 1.3, with our own scripts for the force constants", "known_error": "In our test of r²SCAN near 300 K on 44 crystals that are bonded in three dimensions, it lay typically 13% above single crystals' measured values and 50% above polycrystals', and one in ten was off by a factor of 2."}, "notes": ["The conductivity is a mean over directions, for the perfect lattice as it is at 0 K, whether or not that survives to this temperature.", "The force constants were fitted to the forces in 68 randomly displaced supercells, with Born charges found by perturbation theory with r²SCAN.", "The strongest bonds set the cubic forces' share, which says little of a loosely held atom.", "The carriers' medians are weighted by the heat that each mode carries, and that of the free path needn't be the product of the other two. These medians follow whichever modes still carry the heat, so more scattering can raise them.", "Branches are counted from the lowest at each wavevector.", "The phonons' mesh has 867 wavevectors, and a listed mode's share of the heat is that of all its equivalent wavevectors together. The modes nearest Γ also stand for the longer waves that the mesh misses, so their shares, and those of the lowest frequencies, depend on the mesh.", "Tunnelling between branches is in the conductivity, and is left out of the shares of the heat and of the medians.", "The grains' walls are taken to scatter every phonon. The values by axis within one grain include tunnelling.", "The crystal is taken as perfectly ordered, and any mixing of its elements on one kind of site, as in a solid solution, would usually lower the conductivity, and greatly if their masses differ widely.", "Wavevectors q are in the reciprocal axes of the conventional cell."], "caution": "Some of these results are doubtful; see the notes after them.", "structure": {"cell": {"a": 3.909, "c": 16.894}, "sites": [["Sr", "2a", 0, 0, 0], ["Ga", "4f", "1/3", "2/3", 0.1776], ["P", "4f", "1/3", "2/3", 0.6213]], "relaxed_in": "r²SCAN", "starting_structure": "a guess, made by putting other elements into another crystal's structure, and relaxing or resizing it with learned potentials"}, "values": {"conductivity_W_per_m_K": 11, "conductivity_by_axis_W_per_m_K": {"a": 12, "b": 12, "c": 7.5}, "isotopically_pure_conductivity_W_per_m_K": 11, "conductivity_in_100_nm_grains_W_per_m_K": 6.2, "conductivity_by_axis_within_one_100_nm_grain_W_per_m_K": {"a": 7.1, "b": 7.1, "c": 4.4}, "frequency_below_which_heat_is_carried_in_100_nm_grains_cm-1": {"50%": 90, "90%": 152}, "percent_of_heat_by_the_lowest_three_branches_in_100_nm_grains": 38, "lattice_thermal_diffusivity_mm2_per_s": 6.2, "isochoric_heat_capacity_MJ_per_m3_K": 1.7, "heat_carriers": {"median_free_path_nm": 50, "median_speed_km_per_s": 2.8, "median_lifetime_ps": 20, "percent_of_heat_capacity_that_carries_half_the_heat": 2.1}, "frequency_below_which_heat_is_carried_cm-1": {"50%": 73, "90%": 137}, "percent_of_heat_by_frequency_cm-1": {"0 to 20": 7, "20 to 40": 17, "40 to 60": 15, "60 to 80": 15, "80 to 100": 21, "100 to 120": 10, "120 to 140": 7, "140 to 160": 4, "over 160": 5}, "percent_of_heat_by_branch": {"1": 13, "2": 18, "3": 20, "4": 7, "5": 11, "6": 4, "7 to 30": 26}, "modes_that_carry_the_most_heat": [{"branch": 2, "at": "q = (1/17, 0, 0)", "equivalent_wavevectors": 6, "frequency_cm-1": 19, "speed_km_per_s": 3.2, "lifetime_ps": 230, "percent_of_heat": 4.7}, {"branch": 3, "at": "q = (1/17, 0, 0)", "equivalent_wavevectors": 6, "frequency_cm-1": 32, "speed_km_per_s": 5.5, "lifetime_ps": 70, "percent_of_heat": 4.3}, {"branch": 2, "at": "q = (1/17, 0, 1/3)", "equivalent_wavevectors": 12, "frequency_cm-1": 30, "speed_km_per_s": 3.2, "lifetime_ps": 88, "percent_of_heat": 3.8}, {"branch": 3, "at": "q = (1/17, 1/17, 0)", "equivalent_wavevectors": 6, "frequency_cm-1": 54, "speed_km_per_s": 5.0, "lifetime_ps": 87, "percent_of_heat": 3.5}, {"branch": 1, "at": "q = (1/17, 0, 0)", "equivalent_wavevectors": 6, "frequency_cm-1": 19, "speed_km_per_s": 3.2, "lifetime_ps": 110, "percent_of_heat": 2.3}, {"branch": 5, "at": "q = (1/17, 1/17, 1/3)", "equivalent_wavevectors": 12, "frequency_cm-1": 65, "speed_km_per_s": 5.0, "lifetime_ps": 25, "percent_of_heat": 2.0}, {"branch": 5, "at": "q = (1/17, 0, 1/3)", "equivalent_wavevectors": 12, "frequency_cm-1": 48, "speed_km_per_s": 4.2, "lifetime_ps": 27, "percent_of_heat": 1.9}, {"branch": 3, "at": "q = (0, 0, 1/3)", "equivalent_wavevectors": 2, "frequency_cm-1": 37, "speed_km_per_s": 5.5, "lifetime_ps": 63, "percent_of_heat": 1.8}], "heat_capacity_weighted_anharmonic_linewidth_percent_of_frequency": 0.93, "cubic_forces_at_classical_thermal_displacements_percent_of_harmonic": 17, "four_phonon_percent_of_heat_carrying_phonons_scattering": 7, "tunnelling_percent_of_conductivity": 1}, "ground_state": {"method": "r²SCAN", "program": "dft", "energy_above_hull_meV_per_atom": 12, "magnetic_order": "none"}, "notes_on_the_results": {"notes": ["The conductivity would be 8% higher without four-phonon scattering, and 2% lower in the relaxation-time approximation.", "Our own correction for the longest sound waves, which phono3py's mesh samples poorly, gives 10% of the conductivity.", "By the fitted force constants, the lowest optical mode at Γ is 54 cm⁻¹, moving the atoms mostly perpendicular to c, with 44% of its kinetic energy on Sr, 39% on Ga and 17% on P; and the lowest mode of the waves that double the cell, at A, is 32 cm⁻¹, moving the atoms mostly perpendicular to c, with 48% of its kinetic energy on Ga, 32% on Sr and 20% on P. Under 40 cm⁻¹ the fit can be off by tens of cm⁻¹, and can hide a weak instability. A mode can be low because its atoms are heavy, so these shares needn't show which atom is held most loosely.", "A separate calculation of its harmonic spectrum, by frozen waves, found no imaginary mode at its own wavevectors.", "The remaining notes are on the crystal's structure and ground state.", "The crystal lies 12 meV per atom above another structure of this formula, one built by analogy with a form of SrGa₂As₂, in space group P2/m.", "In r²SCAN, a gap as narrow as this crystal's is often half the real one, or less."]}, "run_times": {"this_property": ["Drawing of randomly displaced supercells: 1 s on 4 vCPUs (AMD EPYC).", "r²SCAN single point, 72 runs: from 11 s (30 atoms, 32 k-points) to 75 s (50 atoms, 28 k-points) on 16 vCPUs, summing to 39 min.", "r²SCAN DFPT permittivity and Born charges with their ground state (10 atoms, 128 k-points, 363-point k-mesh for the density and further k-points of its own for the field's response): 31 s on 16 vCPUs (AMD EPYC).", "phono3py and FourPhonon, phonon Boltzmann transport with three-phonon scattering and randomly sampled four-phonon processes, after a fit of force constants to given forces (10 atoms, 867 three-phonon q-points): 2.0 min on 16 vCPUs (AMD EPYC).", "Together these used 11 vCPU-hours."]}}